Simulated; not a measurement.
{"property": "nucleation of a metal on a surface: a small cluster, flat against heaped", "metal": "Nb", "atoms": 3, "substrate": "W(110)", "series": ["Nb clusters on W(110), by the number of atoms", "Clusters of 3 atoms on W(110), by the metal", "Clusters of 3 Nb atoms, by the substrate"], "slab": "The slab was cut from the bulk crystal, and its lowest 48 atoms are held. Its cell has 96 atoms.", "method": "Plane-wave PAW DFT, with a dipole correction, a 3×3 k-mesh and 0.15 eV of Gaussian smearing, from which the energies are extrapolated to none. r²SCAN+rVV10 (cutoff 450 eV) chose the structures. RPBE (420 eV) and PBEsol (420 eV) relaxed those again wherever they give a value, with no wider search. Each of these has its own lattice constant. In the DFT code each final energy had a search for lower electronic states with collinear spins, which doesn't try every magnetic order. There is no spin–orbit, zero-point or thermal term, and no vibrations were calculated. The free atom is in each method's lowest state, which needn't be the real atom's.", "search": "The learned potentials PET-MAD-S v1.6.0 and PET-OMat-S v1.0.0 (with D3) relaxed 200 random, grown and altered starts, and any that split or came within 4.3 Å of its periodic image was dropped. r²SCAN+rVV10 at 450 eV on a 2×2 k-mesh shifted off Γ began to relax 3 of their low structures, and went on with 1, of which 1 had the full settings. A potential also chose some of the relaxations' steps, but every structure here ends on DFT's own forces (at most 0.06 eV/Å, or 0.08 in the other relaxed methods).", "definitions": "A cluster is heaped if an atom sits on top of others, or stands over 1.2 Å above one and clearly further from the slab, so an upright one counts. Any other is called flat, and can be tilted, puckered or even three-dimensional. Either may be a saddle. One under which a bond of the slab has parted counts apart, as reacted. Reactions, alloying and defects weren't searched for. But for their difference, the energies are of the lower of flat and heaped, and a positive binding is a gain.", "known_errors": "This method missed our own marks against measurements. In r²SCAN+rVV10, dimers' binding on metals had a median error of 47% (0.09 eV; always guessing the measured median gives 34%), too strong in 6 of 14, with the right sign in 10 of 11 changes over 0.1 eV. Lone atoms' binding, nearly all on metals, had a median error of 26% (0.53 eV; always guessing the measured median gives 15%), too strong in 21 of 26, with the right sign in 48 of 62 changes over 0.1 eV. Whether the flat cluster of six is the lower gave the observed wetting in 50 of 59 pairs, and wrongly said 'wets' in 9 and 'does not wet' in 0, while guessing that metals alone are wetted gets 50. No nitride, silica or passivated face was among these. A search of twice the effort from another seed, on 25 random pairs of this sort, ended over 0.1 eV lower for 8 of 129 structures and as much higher for 1 (by at most 1.2 eV, or 11% of that one's binding against free atoms). It found 6 forms that the first hadn't, and missed 3. With a denser mesh (and a metal one layer thicker) or a wider sheet, the binding per atom of 12 clusters of four against free atoms moved by at most 0.09 eV (2%). Heaped less flat moved by at most 0.11 eV (10% of its mean size), but for one case whose new search missed the lowest heap, by 2.0 eV.", "doubts": ["Some of these results are doubtful; see the notes after them."], "energies_eV": {"binding per atom, against lone adatoms": {"r²SCAN+rVV10": 0.34, "RPBE": 0.31, "PBEsol": 0.4}, "binding of the last atom, against a lone adatom": {"r²SCAN+rVV10": 0.64, "RPBE": 0.55, "PBEsol": 0.7}, "energy per atom over the bulk metal": {"r²SCAN+rVV10": 0.09, "RPBE": 0.09, "PBEsol": 0.22}, "binding per atom, against free atoms": {"r²SCAN+rVV10": 6.67, "RPBE": 6.3, "PBEsol": 7.48}}, "agreement_on_the_sign": {"binding per atom, against lone adatoms": "all 3 methods agree"}, "forms_not_found": {"heaped": "The potentials' search gave no heaped structure, so DFT tried none."}, "structures_in_r²SCAN+rVV10": {"surface_cell_ang": [[10.95, -7.74], [7.3, 10.33]], "flat": {"shape": "planar", "raised_atoms": 0, "distances_between_neighbours_ang": [2.76, 2.76, 2.94], "each_atom's_nearest_in_the_slab_ang": ["W 2.54, W 2.67", "W 2.59, W 2.59", "W 2.54, W 2.66"], "heights_over_the_clean_slab's_highest_atom_but_H_ang": [2.06, 2.13, 2.06], "largest_move_of_a_slab_atom_but_H_ang": 0.08, "bader_charge_e": 0.88, "atoms'_Hirshfeld_moments_muB": [0.0, 0.0, 0.0], "moment_of_the_cell_muB": 0.0, "work_function_eV": 4.02, "binding_within_the_cluster_lifted_off_and_frozen_eV": 5.11, "binding_of_that_frozen_cluster_to_the_slab_eV": 14.9, "distance_to_its_periodic_image_ang": 9.7, "atoms_from_its_middle_ang": ["Nb 0.21 1.65 -0.02", "Nb 1.27 -0.90 0.04", "Nb -1.48 -0.75 -0.02"], "nearest_slab_atoms_ang": ["W -0.57 0.40 -2.09", "W 0.35 -2.19 -2.01", "W 2.18 0.40 -2.00", "W -2.38 -2.20 -2.07", "W 1.28 2.98 -2.07", "W -1.46 2.99 -2.01", "W -3.31 0.38 -2.01", "W 3.11 -2.20 -2.02"]}}, "lone_adatom": {"binding_against_the_free_atom_eV": {"r²SCAN+rVV10": 6.33, "RPBE": 5.99, "PBEsol": 7.08}, "in_r²SCAN+rVV10": {"each_atom's_nearest_in_the_slab_ang": ["W 2.53, W 2.53, W 2.85, W 2.87"], "heights_over_the_clean_slab's_highest_atom_but_H_ang": [1.94], "largest_move_of_a_slab_atom_but_H_ang": 0.11, "bader_charge_e": 0.41, "atoms'_Hirshfeld_moments_muB": [0.0], "moment_of_the_cell_muB": 0.0, "work_function_eV": 4.53}}, "free_atom's_unpaired_electrons": {"r²SCAN+rVV10": 5.0, "RPBE": 5.0, "PBEsol": 5.0}, "bulk_metal_cohesive_energy_eV": {"r²SCAN+rVV10": 6.76, "RPBE": 6.39, "PBEsol": 7.7}, "clean_slab_in_r²SCAN+rVV10": {"work_function_eV": 4.98}, "other_runs": "Those of the lone adatom, the clean slab and the other references are in this pair's record of two atoms, and each smaller cluster's in its own.", "notes_on_the_results": {"doubts": ["The program questioned the state or energy of the free atom in PBEsol (fractionally_occupied_shell)."]}, "run_times": ["search for a cluster's structures on the learned potential PET-MAD-S v1.6.0 (99 atoms): 653 s on 8 vCPUs (AMD EPYC).", "search for a cluster's structures on the learned potential PET-OMat-S v1.0.0 (99 atoms): 288 s on 8 vCPUs (AMD EPYC).", "r²SCAN+rVV10 points of a first look at a cluster (first steps chosen on PET-MAD-S v1.6.0, corrected to them), in the DFT code, 2 runs (99 atoms): 350 to 376 s each on 8 vCPUs (Intel Xeon).", "r²SCAN+rVV10 points of a first look at a cluster (first steps chosen on PET-OMat-S v1.0.0, corrected to them), in the DFT code (99 atoms): 373 s on 8 vCPUs (Intel Xeon).", "r²SCAN+rVV10 points that relax a cluster, with the search for lower states (first steps chosen on PET-MAD-S v1.6.0, corrected to them), in the DFT code (99 atoms): 1,378 s on 32 vCPUs (AMD EPYC 9755).", "RPBE points that relax a cluster, with the search for lower states (first steps chosen on PET-MAD-S v1.6.0, corrected to them), in the DFT code (99 atoms): 1,549 s on 32 vCPUs (Intel Xeon).", "PBEsol points that relax a cluster, with the search for lower states (first steps chosen on PET-MAD-S v1.6.0, corrected to them), in the DFT code (99 atoms): 478 s on 32 vCPUs (AMD EPYC 9755).", "r²SCAN+rVV10 single points of a cluster lifted off its slab, with the search for lower states, in the DFT code (3 atoms): 600 s on 8 vCPUs (AMD EPYC 9755)."]}